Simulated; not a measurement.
{"property": "segregation of a dopant, solute or vacancy to a planar fault", "host": "Ta", "host_structure": "bcc", "fault": "top of the slip by 1/2[1 -1 1] on (1 1 0)", "guest": "Ni on a site of Ta", "series": ["Guests on sites of Ta at the top of the slip by 1/2[1 -1 1] on (1 1 0) in bcc Ta"], "definition": "A segregation energy is that of the cell with the guest at a site, less that with it at the reference, 10.6 Å from the fault's middle. A negative one means that the fault binds the guest. The crystal has slipped by 0.50 of the vector, where its energy is highest, so a negative one lowers the barrier to slip.", "method": "r²SCAN, with plane waves and PAW, in a fixed periodic cell of 108 sites, in which the faults lie 21 Å apart and the guest 9.3 Å from its images. The learned potential PET-MAD, which knows no charge, relaxed 15 starts, with the guest or its neighbours pushed off each site. r²SCAN relaxed every atom, from each ideal site, keeping each start's symmetry, with each atomic plane's centre held sideways. The plane waves faded out smoothly about a cutoff of 480 eV, with Gaussian smearing of 0.2 eV, and energies are taken to zero width. It was relaxed on 4×3×1 k-points, and its energy is on 7×6×2 (generalised). The DFT code's search for lower electronic states ran on each final structure, on the coarser mesh, and included magnetic ones. PBEsol and RPBE repeated the main sites as single points on r²SCAN's structures, at 360 and 360 eV. The structures were scaled by 0.993 for PBEsol and 1.010 for RPBE, which brings the pure host to that functional's own volume. There is no spin–orbit coupling, and no vibration or temperature. Neighbours are listed out to 3.49 Å, or to 1.22 times the nearest one's distance if that is more.", "known_errors": "These segregation energies haven't been checked against measurements. Wider or longer cells, or denser k-meshes, moved the energies of ten substitutional solutes in nonmagnetic elemental metals by 0.005 eV (5%) on average, and at most by 0.02. Larger cells weren't tried in compounds. A search with three times the starts and no symmetry changed one of 13 cases drawn at random, none of them an interstitial, by over 0.01 eV. That was Ni in TiN, by 0.06, which can leave its site in several directions. A metal's expansion is an estimate, corrected by the finer mesh's stress and a guessed stiffness, and can differ by 0.05 Å from its relaxed structure's.", "segregation_energy_on_the_site_nearest_the_fault's_middle_eV": {"r2SCAN": -0.106, "PBEsol": -0.059, "RPBE": -0.072}, "agreement": "The methods agree on the sign. They span 0.047, or 59% of their mean size.", "sites": [{"height_ang": -1.24, "segregation_energy_eV": {"r2SCAN": -0.106, "PBEsol": -0.059, "RPBE": -0.072}, "r2SCAN": {"without_the_guest": {"neighbours_ang": "6 Ta at 2.863, 2 Ta at 2.870, 2 Ta at 3.305, 2 Ta at 3.312", "bader_charge_e": -0.02}, "neighbours_ang": "3 Ta at 2.670, 1 Ta at 2.676, 1 Ta at 2.835, 1 Ta at 2.854, 1 Ta at 2.923, 1 Ta at 2.934, 1 Ta at 3.191, 1 Ta at 3.199, 1 Ta at 3.331, 1 Ta at 3.337", "move_off_the_site_ang": 0.22, "bader_charge_e": -1.01, "segregation_on_the_coarser_mesh_eV": -0.082}}, {"height_ang": -3.59, "segregation_energy_eV": {"r2SCAN": 0.101, "PBEsol": 0.1, "RPBE": 0.082}, "r2SCAN": {"without_the_guest": {"neighbours_ang": "2 Ta at 2.848, 4 Ta at 2.862, 2 Ta at 2.870, 2 Ta at 3.292, 2 Ta at 3.305, 2 Ta at 3.312", "bader_charge_e": 0.02}, "neighbours_ang": "2 Ta at 2.765, 1 Ta at 2.809, 1 Ta at 2.814, 2 Ta at 2.821, 1 Ta at 2.855, 1 Ta at 2.860, 2 Ta at 3.268, 2 Ta at 3.322, 1 Ta at 3.365, 1 Ta at 3.372", "move_off_the_site_ang": 0.06, "bader_charge_e": -0.9, "segregation_on_the_coarser_mesh_eV": 0.112}}, {"height_ang": -5.91, "segregation_energy_eV": {"r2SCAN": 0.023}, "r2SCAN": {"without_the_guest": {"neighbours_ang": "2 Ta at 2.848, 4 Ta at 2.862, 2 Ta at 2.867, 2 Ta at 3.292, 4 Ta at 3.307", "bader_charge_e": 0.01}, "neighbours_ang": "2 Ta at 2.800, 6 Ta at 2.823, 2 Ta at 3.303, 2 Ta at 3.317, 2 Ta at 3.325", "move_off_the_site_ang": 0.0, "bader_charge_e": -0.93, "segregation_on_the_coarser_mesh_eV": 0.043}}, {"height_ang": -8.25, "segregation_energy_eV": {"r2SCAN": -0.006}, "r2SCAN": {"without_the_guest": {"neighbours_ang": "6 Ta at 2.862, 2 Ta at 2.867, 6 Ta at 3.306", "bader_charge_e": 0.0}, "neighbours_ang": "6 Ta at 2.818, 2 Ta at 2.822, 2 Ta at 3.317, 4 Ta at 3.323", "move_off_the_site_ang": 0.0, "bader_charge_e": -0.94, "segregation_on_the_coarser_mesh_eV": 0.013}}, {"height_ang": -10.59, "role": "the reference", "stands_at_eV": 0.0, "r2SCAN": {"without_the_guest": {"neighbours_ang": "8 Ta at 2.862, 6 Ta at 3.305", "bader_charge_e": 0.0}, "neighbours_ang": "6 Ta at 2.818, 2 Ta at 2.823, 6 Ta at 3.320", "move_off_the_site_ang": 0.0, "bader_charge_e": -0.94}}], "change_in_the_fault's_energy_for_each_percent_of_those_sites_mJ_per_m2": {"about": "It's an estimate for dilute guests spread at random, with no segregation. One part sums the energies on the 6 atomic planes of Ta nearest the fault, and is uncertain by about 0.7, from the reference alone. The other is from the fault's own stress, as each per cent changes the lattice by −0.132%, taken as alike along all axes.", "r2SCAN": -0.8, "its_parts": {"from_the_sites": 0.8, "from_the_lattice": -1.5}}, "relaxation_volume_at_the_reference_from_the_cell's_pressure_r2SCAN_ang3": -7.2, "clean_fault_r2SCAN": {"energy_mJ_per_m2": 765, "expansion_along_the_normal_ang": 0.14, "volume_for_each_site_ang3": 18.17}, "perfect_crystal_r2SCAN": {"space_group": "Im-3m (229)", "unstrained_cell_to_which_the_indices_refer": {"a_ang": 3.305, "b_ang": 3.305, "c_ang": 3.305, "alpha": 90.0, "beta": 90.0, "gamma": 90.0}, "bulk_modulus_at_fixed_shape_and_sites_GPa": 200}, "structures_r2SCAN": {"about": "The atoms are those nearest the guest, in Å from it, with z along the fault's normal.", "cell_ang": [[7.633, -5.397, 0.0], [1.908, 10.794, 0.0], [-1.431, 0.0, 21.175]], "at_a_height_of_-1.24_ang": ["Ni 0.000 0.000 0.000", "Ta 0.953 1.325 -2.110", "Ta -0.969 -1.321 -2.107", "Ta 0.888 -2.509 0.234", "Ta -0.907 2.507 0.238", "Ta 2.830 0.010 0.169", "Ta -2.849 -0.008 0.168", "Ta 1.364 0.036 2.585", "Ta -1.387 -0.028 2.586", "Ta 1.915 -1.366 -2.157", "Ta -1.928 1.367 -2.155", "Ta 1.919 2.712 0.245", "Ta -1.938 -2.705 0.247", "Ta 0.474 2.768 2.727", "Ta -0.489 -2.773 2.726", "Ta -0.006 0.000 -4.445", "Ta 2.359 -2.692 2.666", "Ta -2.378 2.706 2.669", "Ta -0.014 -4.023 -2.089", "Ta -0.006 4.027 -2.090", "Ta 3.812 1.350 -2.103", "Ta -3.830 -1.349 -2.103", "Ta -3.824 2.698 0.218", "Ta -4.248 -0.004 2.684", "Ta 3.330 2.704 2.719", "Ta -3.348 -2.706 2.717", "Ta -0.495 1.339 5.005", "Ta 0.480 -1.340 5.006", "Ta 0.931 -2.695 -4.431", "Ta -0.945 2.696 -4.433"], "at_the_reference": ["Ni 0.000 0.000 0.000", "Ta 0.942 1.331 -2.296", "Ta -0.942 -1.331 2.296", "Ta 0.942 1.331 2.297", "Ta -0.942 -1.331 -2.297", "Ta 2.820 -0.006 -0.002", "Ta -2.820 0.006 0.002", "Ta -0.946 2.660 0.000", "Ta 0.946 -2.660 0.000", "Ta -1.918 1.358 2.344", "Ta -1.918 1.357 -2.344", "Ta 1.918 -1.357 2.344", "Ta 1.918 -1.358 -2.344", "Ta 1.919 2.712 0.000", "Ta -1.919 -2.712 0.000", "Ta 0.000 0.001 -4.651", "Ta 0.000 -0.001 4.651", "Ta 3.804 1.341 2.319", "Ta -3.804 -1.341 -2.319", "Ta -0.004 4.035 -2.319", "Ta 0.004 -4.035 2.319", "Ta -0.003 4.036 2.319", "Ta 0.003 -4.036 -2.319", "Ta 3.807 1.342 -2.320", "Ta -3.807 -1.342 2.320", "Ta 3.816 -2.699 0.000"]}, "run_times": ["r²SCAN relaxation of the perfect crystal, in the DFT code (1 atoms): 18 s on 8 vCPUs (AMD EPYC).", "r²SCAN single points of the perfect crystal, in the DFT code (9 atoms): 131 s on 8 vCPUs (AMD EPYC).", "r²SCAN relaxations and single points along a slip, in the DFT code (9 atoms): 742 s on 16 vCPUs (AMD EPYC).", "a search of a guest's sites and forms on the learned potential PET-MAD (108 atoms): 31 s on 16 vCPUs (Intel Xeon).", "r²SCAN runs of the wide cell without a guest, in the DFT code, 2 runs (108 atoms): 974 to 1,001 s each on 16 vCPUs (AMD EPYC, Intel Xeon).", "r²SCAN relaxation and single point of a guest at one site, in the DFT code, 4 runs (108 atoms): 100 to 122 s each on one H100.", "r²SCAN relaxation and single point of a guest at one site, in the DFT code (108 atoms): 7,535 s on 16 vCPUs (AMD EPYC 9755).", "PBEsol search for the perfect crystal's volume, in the DFT code (1 atoms): 7 s on 8 vCPUs (AMD EPYC).", "PBEsol single points on r²SCAN's structures, in the DFT code, 3 runs (108 atoms): 1,446 to 1,829 s each on 16 vCPUs (AMD EPYC, Intel Xeon 6975P-C).", "RPBE search for the perfect crystal's volume, in the DFT code (1 atoms): 6 s on 8 vCPUs (AMD EPYC).", "RPBE single points on r²SCAN's structures, in the DFT code (108 atoms): 2,025 s on 16 vCPUs (Intel Xeon).", "RPBE single points on r²SCAN's structures, in the DFT code, 2 runs (108 atoms): 40 to 41 s each on one H100."]}